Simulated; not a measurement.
{"property": "local vibrational modes of a defect", "host": "wurtzite AlN", "formula": "AlN", "defect": "Sc on a site of Al paired with Si on a site of Al", "symbol": "Sc_Al–Si_Al", "charge": "+1", "space_group_of_the_host": "P6_3mc", "series": ["Local modes of Si on a site of Al paired with another defect, in wurtzite AlN", "Local modes of Sc_Al–Si_Al in wurtzite AlN, by charge", "Local modes of Sc_Al–Si_Al(+1) across hosts"], "method": "Every value is calculated by DFT, and not measured, in the plane-wave PAW program VASP 6.6.1, and is in the meta-GGA r²SCAN unless it's under another method's name. The cell has 72 sites, on the lattice of r²SCAN in our DFT code, with one mean-value k-point, a cutoff of 500 eV and the PAW files Al, N_GW_new, Sc_sv_GW and Si. Its charge has a uniform background, and its forces no correction for that. Each run began with a rough one in PBEsol, from neutral atoms, whose mismatch in charge can set off a BRMIX warning there. The form and spin that it starts from were the lowest at this charge in HSE06, in a search of many sites, shapes and spins in our DFT code, on an earlier build, in which this charge is stable for some Fermi levels. That leaves out states whose carrier spreads into the host's bands. Such a search misses a lower form in about 4% of cases. r²SCAN relaxed that start, and moved the light atom (Si#1) by ±0.02 Å along three axes. The other force constants began as the perfect supercell's in r²SCAN, with guessed springs for new bonds. Those that a local mode needs were then calculated, by further moves along it, until at least 95% of it lay along calculated moves. That analysis is by our own code. To compare methods, the screened hybrid HSE06 and the GGAs PBEsol and RPBE were each set to relax the defect in that cell, and to move one light atom there along its stiffest axis. All keep that one lattice. Each method's own would change its values. There is no dispersion term, spin–orbit coupling, temperature or zero-point expansion of the lattice.", "lab_check": "For modes of heavier atoms, r²SCAN passed a check against 45 measured lines in semiconductors, with none in an oxide. It found no mode for one. Its harmonic values of the rest were 2.0% off on average and 9% at worst, and its changes between defects in one host were 8% off, with the right sign in 269 of the 270 that were over 3%. HSE06 was about 2% off, and PBEsol and RPBE 3 to 4% too low. Over both H and heavier atoms, 45 isotope shifts were 4.6% off. Most of the measured lines were read in abstracts, reviews and tables, and no mode in a gap of the host's bands was among them.", "known_error": "In 95 defects in oxides, nitrides and other crystals with wide gaps, a cell of about twice this size changed local modes by 0.5% on average and 2.6% at most, but for one that relaxed otherwise. A 2×2×2 k-mesh changed those of about 120 defects by 0.2% on average and 3% at most. Harder PAW files at 950 eV changed 115 defects' modes by 0.5% on average and 7% at most. Moving every atom changed three defects' by at most 0.2%. A mode near a band's edge can count as local in one cell and not in another, and one can be missed if it's weakly localised, above all in a gap, or if it lies mostly on a displaced neighbour. Under 1,000 cm⁻¹ HSE06's values, which come from its forces, are now and then rough. ", "definitions": "A local mode here lies outside the perfect crystal's phonon bands (over 1% above their top, or in a gap and 2.5% clear of them), and has at least 30% of its kinetic energy on the light atoms and their neighbours. The defect's other atoms may have modes of their own, which are given apart, and only where they were calculated and lie over 2% above the bands. The point group is that of the atoms within about 3 Å of the defect, to 0.05 Å. Modes that it makes degenerate are given as one, at their mean, since the cell's shape and its k-points can split them, and can lower the point group too. Wavenumbers are harmonic unless they're called anharmonic, and are for each element's commonest isotope. Whether a mode shows in infrared absorption or Raman scattering isn't calculated. A light atom's force constants and own wavenumbers are with every other atom held, along its three principal axes, and aren't lines of a spectrum. Its quartiles are those of the wavenumbers among which its kinetic energy along that axis is shared once all atoms move. Inside the host's bands these are rough, since they rest mostly on the perfect crystal's force constants, and are no sharp lines. A small v is a vacancy.", "structure_in_r²SCAN": {"shape": "One Sc lies on a 4-fold site of Al, with 4 N at 2.03 to 2.09 Å. One Si lies on a 4-fold site of Al, with 4 N at 1.75 to 1.79 Å. Those two atoms are 3.16 Å apart.", "point_group": "C1", "atoms_Å": {"Si#1": "0.000 0.000 0.000", "N#2": "1.358 -0.911 -0.613", "N#3": "-1.460 -0.824 -0.565", "N#4": "0.044 1.693 -0.561", "N#5": "0.042 0.013 1.787", "Sc#6": "3.156 0.015 -0.077"}, "largest_force_left_eV/Å": 0.005}, "electrons_in_r²SCAN": {"net_spin_μB": 0, "least_gap_within_one_spin_at_the_k_point_eV": 5.42, "energies_of_other_net_spins_above_it_unrelaxed_eV": {"2 μB": 5.45}}, "top_of_the_host's_phonon_bands_in_r²SCAN": "898 cm⁻¹, from the force constants of a perfect cell of 160 sites. Those lack the long-range field of the longest longitudinal optical waves, which may lie higher, or in a gap. Without that field a gap among the optical bands can also close, and a mode in it then isn't listed.", "local_modes": "In r²SCAN none was found about Si#1, whose motion is shared among the host's own modes, or only weakly localised.", "light_atoms_in_r²SCAN": [{"atom": "Si#1", "neighbours_Å": {"N#2": 1.746, "N#3": 1.77, "N#4": 1.784, "N#5": 1.788}, "principal_axes": [{"axis": "-0.90 0.39 0.20", "force_constant_eV/Å²": 33.8, "own_wavenumber_cm⁻¹": 573, "quartiles_cm⁻¹": [340, 510, 750]}, {"axis": "0.43 0.86 0.26", "force_constant_eV/Å²": 31.6, "own_wavenumber_cm⁻¹": 554, "quartiles_cm⁻¹": [360, 470, 720]}, {"axis": "0.07 -0.32 0.94", "force_constant_eV/Å²": 29.1, "own_wavenumber_cm⁻¹": 532, "quartiles_cm⁻¹": [290, 440, 690]}]}], "own_wavenumber_of_Si#1_along_its_stiffest_axis": {"by_method_cm⁻¹": {"r²SCAN": 573, "HSE06": 578, "PBEsol": 563, "RPBE": 565}, "methods'_range_as_%_of_their_mean": 2.6}, "bonds_by_method_Å": {"mean from Si#1 to N#2, N#3, N#4 and N#5": {"r²SCAN": 1.772, "HSE06": 1.77, "PBEsol": 1.773, "RPBE": 1.774}}, "host_crystal": {"primitive_cell_Å": ["3.1071 0.0000 0.0000", "-1.5536 2.6908 0.0000", "0.0000 0.0000 4.9789"], "supercell_matrices": {"72 sites": [[-3, -1, -1], [3, 1, -1], [0, -3, 1]]}}, "run_times": ["r²SCAN relaxation, force constants and local modes, in VASP, in the small cell (72 atoms): 1,084 s on 16 vCPUs (AMD EPYC).", "HSE06 relaxation and displacements, in VASP, in the small cell (72 atoms): 757 s on 16 vCPUs (AMD EPYC).", "PBEsol relaxation and displacements, in VASP, in the small cell (72 atoms): 114 s on 16 vCPUs (Intel Xeon).", "RPBE relaxation and displacements, in VASP, in the small cell (72 atoms): 90 s on 16 vCPUs (Intel Xeon).", "r²SCAN single point at another spin, in VASP, in the small cell (72 atoms): 173 s on 16 vCPUs (AMD EPYC)."]}